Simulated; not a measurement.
{"formula": "RaCr5Se8", "space_group": "C2/m", "property": "band gap", "method": {"name": "HSE06, without phonons or spin–orbit coupling", "program": "dft", "known_error": "In our tests HSE06 and r²SCAN disagreed on which magnets are half-metals, as on Co₂MnSi and Co₂FeSi, and we have no test of one spin's gap against measurement."}, "notes": ["HSE06 exaggerates a metal's splitting of the spins, and can make a half-metal of one that really has no such gap, or no moments.", "The calculation keeps the crystal's symmetry, so it could miss a gap that needs orbitals or charges to order, or atoms to pair.", "The remaining notes are on the crystal's structure and ground state.", "Nearly all the compounds of Ra from which the hull is built are copies of like elements' compounds, so a missing competing phase is likelier than usual.", "Without a U, r²SCAN can turn an insulating sulfide or selenide with moments into a metal, as r²SCAN did GaV₄S₈ in our tests, though most such metals had no gap in HSE06 either.", "r²SCAN can give a metal moments that are too large, or that the real one lacks, and can choose the wrong order.", "r²SCAN's large moments on Cr made several metals' volumes over 5% too large in our tests."], "structure": {"cell": {"a": 18.728, "b": 3.777, "c": 9, "beta": 104.88}, "sites": [["Ra", "2a", 0, 0, 0], ["Cr", "2d", 0, 0.5, 0.5], ["Cr", "4i", 0.1578, 0, 0.4745], ["Cr", "4i", 0.2037, 0, 0.8331], ["Se", "4i", 0.073, 0, 0.6566], ["Se", "4i", 0.264, 0, 0.3454], ["Se", "4i", 0.3326, 0, 0.0115], ["Se", "4i", 0.4158, 0, 0.6812]], "relaxed_in": "r²SCAN", "starting_structure": "a guess, made by putting other elements into another crystal's structure, with its cell estimated from like compounds, by learned potentials and a fit to DFT's volumes"}, "values": {"band_gap_eV": 0.0, "gap_of_one_spin_eV": 1.72}, "ground_state": {"method": "r²SCAN", "program": "dft", "energy_above_hull_meV_per_atom": 3, "band_gap_eV": 0.0, "band_gap_with_spin_orbit_eV": 0.0, "magnetic_order": "ferromagnetic"}, "notes_on_the_results": {"notes": ["It is a half-metal in HSE06: the minority spin has a gap of 1.72 eV, with the Fermi level about 1.1 eV above the gap's lower edge.", "In r²SCAN it is a half-metal too."]}, "run_times": {"this_property": ["HSE06 single point with band energies, 2 runs (14 atoms, 15 k-points, bands at 14 k-points, spin-polarised): 31 to 77 s each on 32 vCPUs.", "PBEsol+U single point, 6 runs (14 atoms, 10 k-points, spin-polarised): 36 to 73 s each on 4 vCPUs (Intel Xeon), summing to 5.2 min.", "PBEsol+U search for the lowest filling of the orbitals (14 atoms, 10 k-points, spin-polarised, light settings): 4.4 min on 4 vCPUs (Intel Xeon).", "Together these used 96 vCPU-minutes."]}}